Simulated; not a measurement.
{"formula": "Y4Se7S", "space_group": "P1", "property": "Pockels effect", "method": {"name": "r²SCAN perturbation theory for χ⁽²⁾, the Raman tensors, the Born charges and the vibrations at Γ, in a clamped cell at 0 K and at low optical frequency", "program": "The DFT code, with our own scripts for combining those by Veithen, Gonze and Ghosez's formula", "known_error": "The error of these figures isn't known, since our tests against measurement counted no such run."}, "caution": "Some of these results are doubtful; see the notes after them.", "values": {"largest_r_pm_per_V": null, "largest_n3r_pm_per_V": null, "largest_n3r_over_the_permittivity_along_the_field_pm_per_V": null}, "structure": {"cell": {"a": 4.058, "b": 8.234, "c": 8.212, "alpha": 90.2, "beta": 90.03, "gamma": 89.95}, "sites": [["Y", "1a", 0, 0, 0], ["Y", "1a", 0.048, 0.4998, 0.0102], ["Y", "1a", 0.4837, 0.7602, 0.56], ["Y", "1a", 0.5585, 0.2475, 0.5589], ["Se", "1a", 0.0297, 0.5008, 0.6534], ["Se", "1a", 0.0865, 0.2452, 0.2865], ["Se", "1a", 0.4632, 0.0058, 0.2798], ["Se", "1a", 0.5132, 0.753, 0.9127], ["Se", "1a", 0.5291, 0.2503, 0.9126], ["Se", "1a", 0.578, 0.5081, 0.282], ["Se", "1a", 0.9532, 0.7476, 0.2858], ["S", "1a", 0.0103, 0.0001, 0.6514]], "relaxed_in": "r²SCAN", "starting_structure": "a guess, made by putting other elements into another crystal's structure, and relaxing or resizing it with learned potentials"}, "ground_state": {"method": "r²SCAN", "program": "dft", "energy_above_hull_meV_per_atom": 34, "magnetic_order": "none"}, "notes_on_the_results": {"notes": ["This run failed a check, so its figures are only in these notes, as calculated, and aren't given as values. In r²SCAN the gap is only 0.16 eV, under our limit of 0.3 eV, below which a response of third order may be far off.", "The electrons' response keeps r²SCAN's own gap, which is about 0.4 eV on its k-mesh, though a mesh can miss the band edges. The cell is clamped, as above its acoustic resonances, so the part that a piezoelectric strain adds is left out.", "r in pm/V, with its electrons' and its ions' parts in brackets, and x, y and z along a, b and c: r₂₂ = +4.91 (+0.12, +4.79), r₁₂ = +1.46 (−0.34, +1.80), r₆₂ = −1.25 (−0.02, −1.23), r₁₁ = −1.15 (−0.68, −0.47), r₆₁ = +0.66 (−0.25, +0.91), r₅₂ = −0.57 (−0.09, −0.48), and the other independent entries are smaller.", "The largest coefficient for any polarisation of the light and direction of the field is 5.34 pm/V, for light polarised at θ = 89° from z and φ = 109° from x, and a field at θ = 85° from z and φ = −87° from x. The clamped permittivity along that field is 81.8.", "Of that coefficient, taken as positive, the electrons give +0.07 pm/V and the ions +5.27. The ions' largest parts come from the vibrations at 153 cm⁻¹ (+2.89 pm/V, with its kinetic energy 72% on Se and 28% on Y), 48 cm⁻¹ (+2.54 pm/V, with 75% on Se and 24% on Y) and 144 cm⁻¹ (−1.97 pm/V, with 69% on Se, 18% on Y and 13% on S).", "The electrons' refractive index n at low frequency is 2.880 for light polarised along c; 3.805 along a; 4.399 along b (x lies along a, and z is normal to a and b). A field E changes the refractive index n by −n³rE/2.", "The product n³r reaches 440 pm/V, for about the same light and field as r.", "The ratio of n³r to the clamped permittivity along the field reaches 7.23 pm/V, for light polarised at θ = 90° from z and φ = 106° from x, and a field at θ = 27° from z and φ = −76° from x. There n is 4.343, the clamped permittivity is 30.8, and r is 2.72 pm/V, of which the electrons give −0.02 pm/V and the ions +2.74. The ions' largest part comes from the vibration at 159 cm⁻¹ (−1.67 pm/V, with its kinetic energy 56% on Se and 44% on Y).", "The remaining notes are on the crystal's structure and ground state.", "In r²SCAN, a gap as narrow as this crystal's is often half the real one, or less."]}, "run_times": {"this_property": ["r²SCAN DFPT Raman tensors and χ⁽²⁾ with their ground state (12 atoms, 54 k-points, 385-point k-mesh for the density and further k-points of its own for the field's response): 1.8 h on 16 vCPUs (Intel Xeon).", "r²SCAN DFPT Γ-point phonons, permittivity and Born charges with their ground state (12 atoms, 80 k-points, 336-point k-mesh for the density and further k-points of its own for the field's response): 19 min on 16 vCPUs (Intel Xeon).", "Together these used 34 vCPU-hours."]}}